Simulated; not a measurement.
{"reaction": "Ru(cymene) + SiH4 → RuH(cymene)(SiH3)", "what": "Oxidative addition in the gas: the metal inserts into the Si–H bond of SiH4.", "abbreviations": {"cymene": "p-cymene, C10H14"}, "about": "One reaction of two uncharged molecules in the gas. The first is a precursor for atomic layer or chemical vapour deposition, a fragment of one or the product of its earlier exchanges, and the other a co-reactant, etchant, by-product or radical that it may meet. Such reactions run where doses overlap, and are only analogues of those on a surface. The reaction was listed by rule, so the same pair may react faster in another way, and its molecules may never have been made. Each is taken as a monomer, though some, such as BH3 and many of Al's, dimerise. Formulas show which atoms are joined, and no multiple bonds.", "method": {"program": "PySCF 2.15.1, in Gaussian basis sets with density fitting. Elements beyond Kr have scalar-relativistic core potentials, and lighter ones no relativity.", "search": "The learned potential OrbMol-v2 searched each molecule's shapes, conformers and spins. It sought the path from random guesses with the bonds half made, and by drawing the free molecules together, and followed each saddle down on both sides. Isomers of one complex are taken to interconvert freely.", "structures": "The lowest few forms of each molecule and the lowest path's saddles were relaxed in ωB97X-D3(BJ), in def2-TZVP with def2-SVP on C and H. So were that path's intermediates, and the reactants' complex and the deepest one where the potential binds them by over 34 kJ/mol, in one whole spin. That functional also gave the harmonic vibrations (by finite differences), the dipoles, the Mayer bond orders and the Hirshfeld charges, whose free atoms are spherical, spin-restricted Hartree–Fock ones. A structure that is marked as repeated is ωB97X-V's instead, as are its vibrations.", "energies": "Single points on those structures in def2-TZVPD, with no counterpoise correction. ωB97M-V is the main method, and each molecule has the spin that is lowest in it. Open shells are unrestricted, and so is a singlet saddle, pair's complex or molecule with a partly filled d shell, where ωB97X-D3(BJ) finds that lower. Those states were tested for stability only in that functional, from which the others start. The d⁰ molecules of Cr, Ru and Os were tested too, unless a doubt says otherwise, but are taken as open shells only where all four functionals prefer that by 8 kJ/mol or more, since exact exchange favours it. Other singlet molecules are restricted and untested. r²SCAN has no exact exchange, and usually puts barriers too low. Spin–orbit coupling is left out, but for the levels of free O, OH and halogen atoms, which are from separate first-order PBE0 runs in our DFT code.", "thermal_terms": "Ideal gases at 1 bar, of rigid rotors with unscaled harmonic vibrations, each in one conformer. The entropy of modes under about 100 cm⁻¹ is damped by Grimme's formula. All the methods share these terms.", "rates": "Transition-state theory from the free reactants over each saddle, with Eckart's tunnelling. That is in series with their meeting, as hard spheres 5 Å across, and with the products' parting, by detailed balance with such a meeting (or for a single product, with its falling apart at kT/h). They're forward rates, in the limit of high pressure, with any complex in a steady state. An error of 10 kJ/mol changes one eightfold at 300 °C. The shared entropies' error can be tenfold too, and isn't in the spread."}, "known_errors": ["Against measurements on small molecules, ωB97M-V missed three of our five marks. Its reaction enthalpies are off by 7 kJ/mol on average (8%) in 27 cases with no transition metal, which passed, and by 20 (24%) in 14 with one, which missed. Its 16 rates of abstraction are off threefold on average, which passed. Its 12 other rates are off twentyfold, and their changes between like cases by 106%, which missed. The worst are its only two of transition metals: Ti(NMe2)4 with NH3 is ten million times too slow, for no known reason, and Fe(CO)4 with H2, which changes spin, 20,000 times too fast. Its 20 activation energies are off by 7 kJ/mol (42%), which missed. In that order CCSD(T), which lacks that Ti case, is off by 6%, 16%, elevenfold, eightfold and 21%. Four more cases have no calculated rate. Nearly all the rates are of silanes and germanes, and none is of Mo, W, Ru, Rh or Ir, nor of an exchange between centres, a silylation, an addition to an oxo or a transfer of O.", "In 47 random cases with a rate, most of them small, a separate search from other random starts gave one over ten times higher in 1 (2%), by 300,000 times, and over ten times lower in 2.", "DFT refines only the potential's lowest saddle for a stage, unless that fails. "], "molecules": {"Ru(cymene)": {"repeated": "So it was repeated in ωB97X-V, which gave any structure and vibrations here. ", "spin": "triplet", "other_spins_over_it_kJ_mol": {"singlet, as one determinant that mixes spins (⟨S²⟩ is 1.01 in ωB97M-V), so the pure spin's gap can be twice this": {"ωB97M-V": 33.0, "PW6B95-D3(BJ)": 28.9, "PBE0-D3(BJ)": 31.7, "r²SCAN-D4": 36.2}}, "charges_e": ["Ru +0.19"], "dipole_D": 0.45, "symmetry_number": 1}, "SiH4": {"spin": "singlet", "reacting_bonds": ["Si–H 1.48 Å, order 0.96"], "charges_e": ["Si +0.29"], "dipole_D": 0.0, "symmetry_number": 12}, "RuH(cymene)(SiH3)": {"spin": "singlet", "reacting_bonds": ["Ru–Si 2.18 Å, order 1.21", "Ru–H 1.61 Å, order 0.80"], "charges_e": ["Ru +0.12"], "dipole_D": 3.24, "symmetry_number": 1}}, "the_parted_bond_in_the_product": "Si–H 2.30 Å, order 0.14", "reaction_enthalpy_at_298_K_kJ_mol": {"ωB97M-V": -229.0, "PW6B95-D3(BJ)": -225.6, "PBE0-D3(BJ)": -238.0, "r²SCAN-D4": -261.0, "range": "35.4 kJ/mol, 15% of their mean size", "signs": "agree"}, "of_which_zero_point_kJ_mol": 8.7, "reaction_entropy_at_298_K_J_mol_K": -166.6, "ωB97M-V_reaction_free_energy_at_1_bar_kJ_mol": {"100 °C": -166.5, "200 °C": -149.4, "300 °C": -132.5, "400 °C": -115.8}, "paths": [{"whole_spin": "singlet", "tries": 268, "path": "The lowest found, which DFT didn't confirm whole, so it has no rate. A lower one may exist.", "stages": [{"no_saddle_in_DFT": "The potential has one between the reactants' complex and the product. DFT converged one from it, but its descents didn't reach those minima.", "electronic_energy_of_the_potentials_saddle_over_the_free_reactants_kJ_mol": {"ωB97M-V": 41.6, "PW6B95-D3(BJ)": 33.9, "PBE0-D3(BJ)": 40.6, "r²SCAN-D4": 42.5, "range": "8.6 kJ/mol, 22% of their mean size", "signs": "agree"}}]}, {"whole_spin": "triplet", "tries": 88, "path": "The lowest found. A lower one may exist.", "stages": [{"no_barrier": "On the potential the free reactants can fall together into the product with no barrier. ωB97X-D3(BJ) single points at 24 places on that approach, from +1 to -127 kJ/mol over those molecules in their lowest spins, show none over 4 kJ/mol, though one between two of them wouldn't show, and that functional and basis tend to bind more than ωB97M-V does."}]}], "rates": {"whole_spin": "triplet", "no_saddle": "The methods enter only by the reaction's free energy, so their agreement says nothing of the rate's error.", "°C": [100, 200, 300, 400], "log10_rate_constant_cm3_per_molecule_and_s": {"hard spheres": [-9.4, -9.3, -9.3, -9.3]}, "ωB97M-V_log10_chance_per_collision": [0.0, 0.0, 0.0, 0.0], "ωB97M-V_limited_at_300_°C_by": "the reactants' meeting, so this is only a ceiling, and the need to line up can make the real rate far lower"}, "doubts": ["A single product has to lose its energy in collisions, so at a reactor's low pressure the rate can be far lower, or the product may fall apart in another way.", "Some of these results are doubtful; see the notes after them."], "notes_on_the_results": {"doubts": ["The rate is the triplet path's, which the products in their lowest spins can reach only by a change of spin. That crossing wasn't calculated, and can make it far slower, unless they can first form in that spin at little cost.", "In the product an atom bridges the metal and a Si (Si–H 1.84 Å, order 0.45), which its formula doesn't show."]}, "run_times": ["search over shapes, conformers and spins, with the learned potential OrbMol-v2, 2 runs (25 to 30 atoms): 196 to 243 s each on 16 vCPUs (AMD EPYC).", "ωB97X-D3(BJ) relaxations and vibrations, and single points in four functionals, in PySCF, 2 runs (25 to 30 atoms): 4,196 to 4,987 s each on 16 vCPUs (AMD EPYC).", "search over shapes, conformers and spins, with the learned potential OrbMol-v2 (5 atoms): 13 s on 4 vCPUs (Intel Xeon).", "ωB97X-D3(BJ) relaxations and vibrations, and single points in four functionals, in PySCF (5 atoms): 24 s on 4 vCPUs (AMD EPYC).", "search for a reaction's path, with the learned potential OrbMol-v2, 3 runs (30 atoms): 968 to 1,205 s each on 16 vCPUs (AMD EPYC, Intel Xeon).", "ωB97X-D3(BJ) saddle search and vibrations, and single points in four functionals, in PySCF (30 atoms): 14,629 s on 16 vCPUs (Intel Xeon).", "ωB97X-D3(BJ) single points along a path, in PySCF (30 atoms): 1,706 s on 16 vCPUs (AMD EPYC).", "ωB97X-V relaxations and vibrations, and single points in four functionals, in PySCF (25 atoms): 3,333 s on 32 vCPUs (Intel Xeon)."]}